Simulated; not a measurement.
{"formula": "Sc3Pt2Zn", "space_group": "P-3m1", "property": "Bader charges", "method": {"name": "r²SCAN, with Bader's analysis of the density", "program": "our DFT code", "known_error": "In our tests on over 100 crystals, our DFT code's and VASP's mean charges of an element differed by 0.01 e in the median, and by about 0.3 e at most, in perchlorates, where our DFT code's match a calculation with all the electrons."}, "notes": ["A Bader charge is not an oxidation state: in a salt it's usually smaller, and in an alloy it also counts how the atoms share the space.", "Our own script averages the atoms' charges, and gives any maximum of the density on a bond between two like atoms of a non-metal or metalloid to those atoms.", "Electrons between the atoms, as in an electride, count as an atom's unless the density has a maximum there.", "The values leave out spin–orbit coupling."], "caution": "The crystal's structure or ground state is in some doubt; see the notes after the results.", "structure": {"cell": {"a": 4.65, "c": 5.753}, "sites": [["Sc", "1a", 0, 0, 0], ["Sc", "2d", "1/3", "2/3", 0.3206], ["Pt", "2d", "1/3", "2/3", 0.7968], ["Zn", "1b", 0, 0, 0.5]], "relaxed_in": "r²SCAN", "starting_structure": "a guess, made by putting other elements into another crystal's structure, and relaxing or resizing it with learned potentials"}, "values": {"mean_charges_e": {"Sc": 1.61, "Pt": -2.11, "Zn": -0.61}, "mean_basin_volumes_Å3": {"Sc": 10.7, "Pt": 28.6, "Zn": 18.5}}, "ground_state": {"method": "r²SCAN", "program": "our DFT code", "energy_above_hull_meV_per_atom": 0, "magnetic_order": "none"}, "notes_on_the_results": {"notes": ["The remaining notes are on the crystal's structure and ground state.", "Learned potentials relaxed some other structures of this formula and put them higher, and DFT didn't calculate them, so one may still be lower."]}, "run_times": {"this_property": ["Our DFT code, r²SCAN single point with Bader charges (6 atoms, 972 k-points): 18 s on 4 vCPUs (AMD EPYC)."]}}